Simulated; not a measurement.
{"material": "P2₁3 RuSi(110) on Imma Ca₃GeO(121)", "family": "junctions of semiconductors and insulators", "design": {"substrate": "Ca3GeO", "film": "RuSi", "fit": 1}, "method": "One abrupt interface between two stoichiometric slabs in vacuum, at 0 K, with the film strained to the substrate. Indices are on the axes of each space group's standard setting. Each crystal was relaxed beforehand in r²SCAN+rVV10 in VASP. The learned potential PET-MAD ranked its faces and endings, and with D3 chose the arrangement, and but for magnetic metals and some other magnets set the film's thinning and inner displacements and each slab's far face, which DFT holds as they are. r²SCAN+rVV10 in our DFT code (PAW, 480 eV, dipole correction) relaxed up to 6 Å on each side of the interface, and the same atoms of each slab alone, for up to three pairs of endings. The values are those of the pair with the highest work of separation less the cost of its two cuts, which is the potential's less what the bare slabs gain in DFT. Band edges are those of the unstrained bulk crystals in HSE06, plus any spin–orbit shift from r²SCAN in VASP, lined up by the atoms' potentials in each slab's middle, and followed to the interface along any field there.", "check_against_measurements": {"summary": "The valence offsets were compared with published measurements on 103 pairs, whatever face was measured, and the conduction offsets on 40, many of them derived from measured gaps. They were 0.91 and 0.93 eV off (root mean square). Half of the valence offsets were within 0.38 eV, but 19 missed by over 1 eV, and the worst by 3.9 eV. Sorted afterwards, those with a face that is said to be made neutral by a partly filled plane, or with a warning of a field, did no better than predicting no change, and those with a gap of over 6 eV were about 1.2 eV off. The work and the dipole are unchecked. About a fifth of the library was added after this comparison: most of its magnets, ordered alloys and semimetals, every crystal of over 24 atoms, and those with Pr, Nd or a noble gas.", "properties": {"valence offset": {"bar": "missed, with a mean error in a change of 0.92 eV, against a bar of 0.35 and 1.76 for predicting no change", "least_change_taken_as_resolved": "0.95 eV"}, "conduction offset": {"bar": "missed, with a mean error in a change of 0.70 eV, against a bar of 0.35 and 1.42 for predicting no change", "least_change_taken_as_resolved": "0.95 eV"}}}, "known_limit": "Our DFT code often warns that a k-mesh, which is shifted off Γ, lacks the crystal's symmetry. For 107 bulk crystals with that warning, the HSE06 gaps were within 0.1 eV of VASP's. Its effect on the slabs is untested.", "warnings": ["Nothing tests how far the two crystals would react in time, or whether this interface could be grown. Other faces, endings or oxygen contents can give very different values."], "caution": "Some of these results are doubtful; see the notes after them.", "substrate": {"formula": "Ca3GeO", "space_group": "Imma", "lattice_lengths_A": [6.639, 9.387, 6.67], "face": "(121)", "cells_in_the_ending": 1, "outer_planes_before_relaxing": "Ca₂, Ca₂Ge₂O₂ at 1.5 Å (the cut goes through a plane of Ca₄, and leaves it partly filled, with Ca₂)", "on_the_relaxed_bare_face": "each element's outermost atom lies at a depth of 0.0 Å for Ca, 1.2 Å for O and 1.4 Å for Ge", "hse06_gap_eV": 0.61, "r2scan_rvv10_gap_without_spin_orbit_coupling_eV": 0.4, "spin_orbit_coupling_included": true, "bare_ionisation_energy_eV": 1.88, "bare_electron_affinity_eV": 1.27}, "film": {"formula": "RuSi", "space_group": "P2_13", "lattice_lengths_A": [4.701, 4.701, 4.701], "face": "(110)", "cells_in_the_ending": 1, "outer_planes_before_relaxing": "Si, RuSi at 0.6 Å, Ru₂ at 1.4 Å, RuSi at 2.2 Å", "on_the_relaxed_bare_face": "each element's outermost atom lies at a depth of 0.0 Å for Si and 0.5 Å for Ru", "note": "The lattice lengths are the unstrained crystal's, and the bare levels the strained film's.", "hse06_gap_eV": 0.7, "r2scan_rvv10_gap_without_spin_orbit_coupling_eV": 0.3, "spin_orbit_coupling_included": true, "bare_ionisation_energy_eV": 5.52, "bare_electron_affinity_eV": 4.83}, "fit": "2 cells of RuSi(110) on 1 of Ca₃GeO(121), with [1-10] along [1-11], in 62.5 Å² and 182 atoms; the film is strained by +0.2% and −0.1% in the plane and +0.0% along its normal", "values": {"valence_offset_eV": -0.54, "conduction_offset_eV": -0.45, "work_of_separation_J_per_m2": 2.1, "shortest_distance_across_A": 2.54, "interface_dipole_eV": 3.11, "alignment": "staggered (type II), with the lower conduction edge in RuSi and the higher valence edge in Ca₃GeO"}, "standard_errors": {"work_of_separation_J_per_m2": 0.01, "valence_offset_eV": 0.2, "conduction_offset_eV": 0.2, "interface_dipole_eV": 0.2}, "definitions": {"valence_offset_eV": "The film's valence edge less the substrate's.", "conduction_offset_eV": "The film's conduction edge less the substrate's.", "work_of_separation_J_per_m2": "The energy to part the interface into two relaxed slabs, with the film still strained.", "shortest_distance_across_A": "The shortest distance between an atom of the substrate and one of the film.", "interface_dipole_eV": "How far joining raises the film's levels against the substrate's, from where a common vacuum level puts them.", "standard_errors": "Rough allowances for tied endings, a field in a slab, charge in r²SCAN's bands or a semimetal's gap on the k-mesh. They aren't statistical, and leave out the method's own error."}, "search": ["the learned potential PET-MAD, with D3's dispersion, relaxed 32 placings of 2 pairs of endings, and has a work of separation of 2.19 J/m² for this one", "Ca₃GeO ends, before relaxing and in one cell of its face, in Ca₂, Ca₂Ge₂O₂ at 1.5 Å (the cut goes through a plane of Ca₄, and leaves it partly filled, with Ca₂)", "RuSi ends, before relaxing and in one cell of its face, in Si, RuSi at 0.6 Å, Ru₂ at 1.4 Å, RuSi at 2.2 Å", "RuSi is chiral, and the search may have laid it in either hand"], "other_endings": ["in the same DFT with Ca₃GeO ending in Ca₂, Ca₂Ge₂O₂ at 1.8 Å (the cut goes through a plane of Ca₄, and leaves it partly filled, with Ca₂), which ranks 0.07 J/m² behind: valence offset −0.55 eV, conduction offset −0.46 eV, dipole +3.03 eV and work of separation 2.12 J/m², with a bare ionisation energy of 1.95 eV for Ca₃GeO and Si–Ge nearest across (its joined cell's furthest atom, of Ca, moved 3.29 Å; less sure, for charge in r²SCAN's own bands, states deep in a bare slab's gap, a rearranged joined cell and a rearranged bare slab)", "another pair of endings ties with the first, in this ranking or in the potential's alone, so its values could have come first"], "bonding": "shortest distance across 2.54 Å (Si–Ge, the film's atom first); contacts within 1.17 times their covalent radii and 0.7 Å of both atoms' shortest: Si–Ge 3.2 per nm² at 2.54 Å, Ru–Ca 11.2 per nm² at 2.92–3.74 Å, Si–Ca 16.0 per nm² at 3.04–3.30 Å", "structure": {"cell_A": [[6.646, 0.0, 0.0], [-0.031, 9.411, 0.0], [0.0, 0.0, 60.48]], "symbols": "Ca Ca Ca Ge O O Ge Ca Ca Ca Ca Ca Ca Ge O O Ge Ca Ca Ca Ca Ca Ca Ge O O Ge Ca Ca Ca Ca Ca Ca Ge O O Ge Ca Ca Ca Ca Ca Ca Ge O O Ge Ca Ca Ca Ca Ca Ca Ge O O Ge Ca Ca Ca Ca Ca Ca Ge O O Ge Ca Ca Ca Si Ru Si Ru Ru Ru Si Si Si Ru Si Ru Ru Ru Si Si Si Ru Si Ru Ru Ru Si Si Si Ru Si Ru Ru Ru Si Si Si Ru Si Ru Ru Ru Si Si Si Ru Si Ru Ru Ru Si Si Si Ru Si Ru Ru Ru Si Si Si Ru Si Ru Ru Ru Si Si Si Ru Si Ru Ru Ru Si Si Si Ru Si Ru Ru Ru Si Si Si Ru Si Ru Ru Ru Si Si Si Ru Si Ru Ru Ru Si Si Si Ru Si Ru Ru Ru Si Si Si Ru Si Ru Ru Ru Si Si", "substrate_atoms": 70, "positions_from_the_learned_potential_A": [[4.38, 9.37, 7.2], [2.3, 4.64, 7.2], [6.58, 6.98, 8.35], [3.36, 6.98, 8.58], [0.32, 4.64, 8.39], [6.35, 9.33, 8.39], [3.34, 2.27, 8.55], [0.11, 2.27, 8.43], [4.92, 4.6, 9.83], [1.77, 9.24, 9.83], [1.56, 4.78, 10.31], [5.13, 9.37, 10.32], [3.22, 2.29, 11.64], [0.04, 2.29, 11.73], [3.3, 9.36, 11.76], [3.38, 4.64, 11.76], [0.02, 7.01, 11.74], [3.47, 7.0, 11.83], [1.52, 9.36, 13.24], [5.15, 4.45, 13.24], [4.88, 0.15, 13.53], [1.83, 4.66, 13.53], [6.51, 7.01, 14.9], [3.34, 7.01, 15.04], [0.02, 4.66, 15.05], [0.0, 9.37, 15.05], [3.35, 2.32, 15.05], [0.17, 2.31, 15.19], [4.85, 4.67, 16.56], [1.8, 9.17, 16.57], [1.53, 4.87, 16.85], [5.13, 9.37, 16.86], [3.2, 2.32, 18.23], [0.02, 2.31, 18.37], [3.32, 9.38, 18.37], [3.33, 4.67, 18.37], [-0.0, 7.03, 18.38], [3.47, 7.03, 18.52], [1.51, 9.38, 19.89], [5.13, 4.48, 19.89], [4.86, 0.17, 20.18], [1.81, 4.68, 20.18], [6.5, 7.04, 21.55], [3.32, 7.03, 21.69], [0.0, 4.68, 21.69], [-0.01, 9.39, 21.69], [3.33, 2.34, 21.7], [0.15, 2.33, 21.84], [4.84, 4.69, 23.21], [1.79, 9.19, 23.21], [1.52, 4.89, 23.5], [5.11, 9.4, 23.5], [3.28, 2.34, 24.93], [6.62, 2.38, 24.96], [3.3, 9.39, 24.99], [3.29, 4.71, 24.99], [6.62, 7.06, 24.94], [3.46, 7.05, 25.12], [1.4, 0.0, 26.47], [4.9, 4.62, 26.81], [4.8, 0.06, 26.98], [1.48, 4.69, 26.58], [6.26, 7.03, 28.69], [3.18, 7.01, 28.12], [0.03, 4.68, 28.22], [0.0, 9.38, 28.21], [3.16, 2.36, 28.12], [6.32, 2.38, 28.76], [1.88, 4.59, 29.69], [1.83, 9.26, 29.65], [5.3, 4.67, 53.28], [4.71, 2.34, 52.76], [2.71, 3.71, 52.61], [2.17, 6.04, 52.02], [0.42, 3.72, 51.89], [4.48, 4.74, 51.07], [6.51, 6.13, 51.35], [3.8, 2.25, 50.55], [2.02, 4.61, 50.1], [1.28, 2.36, 49.51], [6.02, 3.77, 49.51], [5.39, 5.96, 48.69], [3.73, 3.61, 48.62], [1.2, 4.73, 47.84], [3.14, 6.11, 47.85], [0.41, 2.23, 47.27], [5.39, 4.58, 46.77], [4.6, 2.38, 46.19], [2.66, 3.74, 46.19], [2.06, 5.95, 45.39], [0.41, 3.6, 45.32], [4.53, 4.73, 44.52], [6.46, 6.11, 44.52], [3.73, 2.23, 43.94], [2.06, 4.58, 43.44], [1.28, 2.38, 42.86], [5.98, 3.74, 42.86], [5.38, 5.95, 42.06], [3.73, 3.6, 42.0], [1.2, 4.73, 41.19], [3.14, 6.11, 41.2], [0.41, 2.23, 40.62], [5.39, 4.58, 40.12], [4.6, 2.38, 39.54], [2.66, 3.74, 39.54], [2.06, 5.95, 38.74], [0.41, 3.6, 38.67], [4.53, 4.73, 37.87], [6.46, 6.11, 37.87], [3.73, 2.23, 37.29], [2.06, 4.58, 36.79], [1.28, 2.38, 36.21], [5.98, 3.74, 36.21], [5.37, 5.96, 35.42], [3.72, 3.61, 35.34], [1.19, 4.71, 34.58], [3.1, 6.12, 34.55], [0.43, 2.24, 33.99], [5.29, 4.57, 33.52], [4.59, 2.36, 32.88], [2.61, 3.79, 32.75], [2.07, 6.06, 32.19], [0.3, 3.65, 32.1], [4.49, 4.7, 31.29], [6.42, 6.06, 31.55], [3.68, 2.17, 30.58], [5.29, 9.37, 53.28], [4.69, 7.05, 52.76], [2.7, 8.41, 52.61], [2.18, 1.33, 52.02], [0.4, 8.43, 51.89], [4.49, 0.03, 51.07], [6.53, 1.43, 51.35], [3.79, 6.96, 50.55], [2.01, 9.31, 50.1], [1.26, 7.06, 49.51], [6.01, 8.47, 49.51], [5.41, 1.25, 48.69], [3.72, 8.32, 48.62], [1.22, 0.02, 47.84], [3.15, 1.4, 47.85], [0.39, 6.93, 47.27], [5.37, 9.29, 46.77], [4.59, 7.08, 46.19], [2.65, 8.45, 46.19], [2.08, 1.24, 45.39], [0.4, 8.3, 45.32], [4.54, 0.02, 44.52], [6.48, 1.4, 44.52], [3.71, 6.93, 43.94], [2.05, 9.29, 43.44], [1.26, 7.08, 42.86], [5.97, 8.45, 42.86], [5.4, 1.24, 42.06], [3.72, 8.3, 42.0], [1.22, 0.02, 41.19], [3.15, 1.4, 41.2], [0.39, 6.93, 40.62], [5.37, 9.29, 40.12], [4.59, 7.08, 39.54], [2.65, 8.45, 39.54], [2.08, 1.24, 38.74], [0.4, 8.3, 38.67], [4.54, 0.02, 37.87], [6.48, 1.4, 37.87], [3.71, 6.93, 37.29], [2.05, 9.29, 36.79], [1.26, 7.08, 36.21], [5.97, 8.45, 36.21], [5.39, 1.26, 35.42], [3.71, 8.31, 35.35], [1.21, 0.01, 34.57], [3.12, 1.42, 34.54], [0.41, 6.94, 33.99], [5.27, 9.28, 33.52], [4.58, 7.06, 32.9], [2.6, 8.49, 32.74], [2.07, 1.34, 32.17], [0.29, 8.36, 32.1], [4.46, 9.38, 31.28], [6.43, 1.33, 31.56], [3.69, 6.92, 30.61]], "relaxed_positions_A": [[4.38, 9.37, 7.2], [2.3, 4.64, 7.2], [6.58, 6.98, 8.35], [3.36, 6.98, 8.58], [0.32, 4.64, 8.39], [6.35, 9.33, 8.39], [3.34, 2.27, 8.55], [0.11, 2.27, 8.43], [4.92, 4.6, 9.83], [1.77, 9.24, 9.83], [1.56, 4.78, 10.31], [5.13, 9.37, 10.32], [3.22, 2.29, 11.64], [0.04, 2.29, 11.73], [3.3, 9.36, 11.76], [3.38, 4.64, 11.76], [0.02, 7.01, 11.74], [3.47, 7.0, 11.83], [1.52, 9.36, 13.24], [5.15, 4.45, 13.24], [4.88, 0.15, 13.53], [1.83, 4.66, 13.53], [6.51, 7.01, 14.9], [3.34, 7.01, 15.04], [0.02, 4.66, 15.05], [0.0, 9.37, 15.05], [3.35, 2.32, 15.05], [0.17, 2.31, 15.19], [4.85, 4.67, 16.56], [1.8, 9.17, 16.57], [1.53, 4.87, 16.85], [5.13, 9.37, 16.86], [3.2, 2.32, 18.23], [0.02, 2.31, 18.37], [3.32, 9.38, 18.37], [3.33, 4.67, 18.37], [-0.0, 7.03, 18.38], [3.47, 7.03, 18.52], [1.51, 9.38, 19.89], [5.13, 4.48, 19.89], [4.86, 0.17, 20.18], [1.81, 4.68, 20.18], [6.5, 7.04, 21.55], [3.32, 7.03, 21.69], [0.0, 4.68, 21.69], [-0.01, 9.39, 21.69], [3.33, 2.34, 21.7], [0.15, 2.33, 21.84], [4.84, 4.69, 23.21], [1.79, 9.19, 23.21], [1.52, 4.89, 23.5], [5.11, 9.4, 23.5], [3.28, 2.33, 24.91], [6.62, 2.37, 24.97], [3.3, 9.39, 25.0], [3.29, 4.7, 25.0], [6.61, 7.05, 24.97], [3.45, 7.05, 25.1], [1.41, -0.0, 26.46], [4.91, 4.62, 26.79], [4.83, 0.04, 26.94], [1.49, 4.68, 26.57], [6.32, 7.03, 28.62], [3.18, 7.02, 28.16], [0.04, 4.67, 28.21], [0.02, 9.38, 28.2], [3.17, 2.35, 28.16], [6.36, 2.36, 28.68], [1.88, 4.62, 29.68], [1.85, 9.3, 29.64], [5.27, 4.66, 53.33], [4.68, 2.34, 52.81], [2.68, 3.71, 52.66], [2.14, 6.03, 52.07], [0.39, 3.72, 51.94], [4.45, 4.74, 51.12], [6.48, 6.13, 51.41], [3.77, 2.25, 50.6], [1.99, 4.61, 50.15], [1.25, 2.35, 49.56], [5.99, 3.77, 49.56], [5.36, 5.96, 48.75], [3.7, 3.61, 48.67], [1.17, 4.73, 47.9], [3.11, 6.11, 47.9], [0.38, 2.22, 47.32], [5.36, 4.58, 46.82], [4.57, 2.37, 46.24], [2.63, 3.74, 46.24], [2.03, 5.95, 45.44], [0.38, 3.59, 45.38], [4.5, 4.73, 44.57], [6.43, 6.11, 44.57], [3.7, 2.22, 43.99], [2.03, 4.58, 43.49], [1.25, 2.37, 42.91], [5.95, 3.74, 42.91], [5.35, 5.95, 42.12], [3.7, 3.59, 42.05], [1.17, 4.73, 41.25], [3.11, 6.11, 41.25], [0.38, 2.22, 40.67], [5.36, 4.58, 40.17], [4.57, 2.37, 39.59], [2.63, 3.74, 39.59], [2.03, 5.95, 38.79], [0.38, 3.59, 38.73], [4.5, 4.73, 37.92], [6.43, 6.11, 37.92], [3.7, 2.22, 37.34], [2.03, 4.58, 36.84], [1.25, 2.37, 36.26], [5.95, 3.74, 36.26], [5.35, 5.95, 35.48], [3.7, 3.6, 35.41], [1.16, 4.72, 34.63], [3.07, 6.11, 34.6], [0.4, 2.24, 34.01], [5.27, 4.57, 33.57], [4.54, 2.35, 32.96], [2.58, 3.77, 32.76], [2.02, 6.06, 32.22], [0.26, 3.66, 32.14], [4.46, 4.71, 31.36], [6.39, 6.06, 31.53], [3.69, 2.2, 30.64], [5.26, 9.37, 53.33], [4.66, 7.04, 52.81], [2.67, 8.41, 52.66], [2.15, 1.33, 52.07], [0.37, 8.42, 51.94], [4.46, 0.03, 51.12], [6.5, 1.42, 51.41], [3.76, 6.96, 50.6], [1.98, 9.31, 50.15], [1.23, 7.06, 49.56], [5.98, 8.47, 49.56], [5.38, 1.25, 48.75], [3.69, 8.31, 48.67], [1.19, 0.02, 47.9], [3.12, 1.4, 47.9], [0.36, 6.93, 47.32], [5.34, 9.29, 46.82], [4.56, 7.08, 46.24], [2.62, 8.45, 46.24], [2.05, 1.24, 45.44], [0.37, 8.3, 45.38], [4.51, 0.02, 44.57], [6.45, 1.4, 44.57], [3.68, 6.93, 43.99], [2.02, 9.29, 43.49], [1.23, 7.08, 42.91], [5.94, 8.45, 42.91], [5.37, 1.24, 42.12], [3.69, 8.3, 42.05], [1.19, 0.02, 41.25], [3.12, 1.4, 41.25], [0.36, 6.93, 40.67], [5.34, 9.29, 40.17], [4.56, 7.08, 39.59], [2.62, 8.45, 39.59], [2.05, 1.24, 38.79], [0.37, 8.3, 38.73], [4.51, 0.02, 37.92], [6.45, 1.4, 37.92], [3.68, 6.93, 37.34], [2.02, 9.29, 36.84], [1.23, 7.08, 36.26], [5.94, 8.45, 36.26], [5.36, 1.25, 35.48], [3.68, 8.31, 35.41], [1.18, 0.01, 34.63], [3.08, 1.41, 34.6], [0.38, 6.94, 34.02], [5.25, 9.28, 33.56], [4.53, 7.06, 32.97], [2.56, 8.48, 32.76], [2.03, 1.35, 32.21], [0.24, 8.36, 32.14], [4.44, 9.41, 31.35], [6.4, 1.35, 31.54], [3.68, 6.92, 30.65]], "largest_force_eV_per_A": 0.064}, "notes_on_the_results": {"warnings": ["Ca₃GeO's bare levels, and so the dipole, are those of its partly filled plane, and may be far from a real surface's. So may the line-up, where the crystals hardly bond.", "Alone, the slab of RuSi has states deep in its gap, as a face that isn't fully reconstructed does. Its bare levels, the dipole and the work may therefore be far from a real surface's, and so may the line-up where the crystals hardly bond.", "In r²SCAN's narrower gaps the two crystals' bands overlap, so charge that passes between them may make the offsets too small.", "The joined cell has rearranged, moving an atom of Ca in Ca₃GeO by 2.9 Å, and another search could end elsewhere."]}, "run_times": ["structure search with the learned potential PET-MAD and D3 (182 atoms): 318 s on 16 vCPUs (Intel Xeon).", "r²SCAN+rVV10 potentials and edges of a bulk crystal in our DFT code, 2 runs (8 to 10 atoms): 6 to 11 s each on 16 vCPUs (AMD EPYC).", "HSE06 band edges of a bulk crystal in our DFT code, 2 runs (8 to 10 atoms): 8 to 9 s each on 16 vCPUs (AMD EPYC).", "r²SCAN+rVV10 relaxation of a slab in our DFT code, 3 runs (112 to 182 atoms): 266 to 1,148 s each on 16 vCPUs (AMD EPYC).", "r²SCAN+rVV10 single point of a slab in our DFT code, 3 runs (112 to 182 atoms): 81 to 339 s each on 16 vCPUs (AMD EPYC).", "r²SCAN+rVV10 relaxation of a slab in our DFT code, 2 runs (70 atoms): 373 to 400 s each on 16 vCPUs (AMD EPYC).", "r²SCAN+rVV10 single point of a slab in our DFT code, 2 runs (70 atoms): 104 to 124 s each on 16 vCPUs (AMD EPYC)."]}